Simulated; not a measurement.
{"formula": "FrSm2CuS4", "space_group": "Cmcm", "property": "band gap", "method": {"name": "HSE06, without phonons or spin–orbit coupling, but for the values that name the coupling", "program": "our DFT code", "known_error": "In our tests on 80 compounds of Cu or Ag, HSE06 missed the measured gap by 0.35 eV on average, and was usually too narrow."}, "notes": ["Real 4f levels can lie within the gap, and absorb light below it.", "Coordinates of k are in the reciprocal axes of the conventional cell.", "The remaining notes are on the crystal's structure and ground state.", "Nearly all the compounds of Fr from which the hull is built are copies of like elements' compounds, so a missing competing phase is likelier than usual.", "Sm is calculated as trivalent, with its 4f electrons held in the core, so their moment and levels are left out. Its PAW file is pslibrary's, regenerated with an added f projector that was set by agreement with VASP.", "Sm's empty 4f level may really lie below the conduction band, and narrow the gap.", "The ground state's values with spin–orbit coupling are our DFT code's without it, plus the changes that VASP finds in r²SCAN, since our DFT code can't add it with our PAW files that hold 4f electrons in the core."], "values": {"band_gap_eV": 1.8, "gap_type": "indirect", "valence_top_at": "zone-boundary point k = (0, 1, 0.5)", "conduction_bottom_at": "zone-boundary point k = (0, 1, 0)", "least_direct_gap_eV": 1.84, "least_direct_gap_at": "zone-boundary point k = (0, 1, 0)", "band_gap_with_spin_orbit_eV": 1.79, "least_direct_gap_with_spin_orbit_eV": 1.82}, "structure": {"cell": {"a": 4.056, "b": 14.329, "c": 13.975}, "sites": [["Fr", "4c", 0, 0.1034, 0.25], ["Sm", "8f", 0, 0.3657, 0.0599], ["Cu", "4c", 0, 0.8306, 0.25], ["S", "4a", 0, 0, 0], ["S", "4c", 0, 0.4137, 0.25], ["S", "8f", 0, 0.2558, 0.6078]], "relaxed_in": "r²SCAN+rVV10", "starting_structure": "a guess, made by putting other elements into another crystal's structure, with its cell estimated from like compounds, by learned potentials and a fit to DFT's volumes"}, "ground_state": {"method": "r²SCAN+rVV10", "program": "our DFT code", "energy_above_hull_meV_per_atom": 0, "band_gap_eV": 1.05, "band_gap_with_spin_orbit_eV": 1.04, "magnetic_order_without_4f_moments": "none"}, "notes_on_the_results": {"notes": ["At their nearest, the two edges' k-points lie 0.22 Å⁻¹ apart.", "The gap with spin–orbit coupling is HSE06's, less the 0.01 eV that the coupling takes from the gap in VASP's r²SCAN on this structure. That is only an estimate. The least direct gap with it is estimated in the same way. The coupling can't be added in our DFT code, since our PAW files with 4f electrons in the core are only scalar-relativistic."]}, "run_times": {"this_property": ["Our DFT code, HSE06 single point with band energies (16 atoms, 40 k-points, bands at 3 k-points): 7.5 min on 32 vCPUs (Intel Xeon)."]}}